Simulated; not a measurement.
{"property": "nucleation of a metal on a surface: a small cluster, flat against heaped", "metal": "Au", "atoms": 5, "substrate": "bare α-Al₂O₃(0001)", "series": ["Au clusters on bare α-Al₂O₃(0001), by the number of atoms", "Clusters of 5 atoms on bare α-Al₂O₃(0001), by the metal", "Clusters of 5 Au atoms, by the substrate"], "slab": "The slab was cut from the bulk crystal, with 4 Al–O₃–Al layers, of which the lowest is held. Its back is bare and relaxed. Its cell has 140 atoms.", "method": "Plane-wave PAW DFT, with a dipole correction, a 2×2 k-mesh and 0.03 eV of Gaussian smearing, from which the energies are extrapolated to none. r²SCAN+rVV10 (cutoff 570 eV) chose the structures. PBEsol (510 eV) and rev-vdW-DF2 (510 eV) relaxed those again wherever they give a value, with no wider search. All are on r²SCAN+rVV10's lattice. In the DFT code each final energy had a search for lower electronic states with collinear spins, which doesn't try every magnetic order. There is no spin–orbit, zero-point or thermal term, and no vibrations were calculated. The free atom is in each method's lowest state, which needn't be the real atom's.", "search": "The learned potentials PET-MAD-S v1.6.0 and PET-OMat-S v1.0.0 (with D3) and a third one relaxed 490 random, grown and altered starts, and any that split or came within 4.3 Å of its periodic image was dropped. r²SCAN+rVV10 at 450 eV on a 1×1 k-mesh shifted off Γ began to relax 22 of their low structures, and went on with 8, of which 4 had the full settings. A potential also chose some of the relaxations' steps, but every structure here ends on DFT's own forces (at most 0.06 eV/Å, or 0.08 in the other relaxed methods).", "definitions": "A cluster is heaped if an atom sits on top of others, or stands over 1.2 Å above one and clearly further from the slab, so an upright one counts. Any other is called flat, and can be tilted, puckered or even three-dimensional. Either may be a saddle. One under which a bond of the slab has parted counts apart, as reacted. Reactions, alloying and defects weren't searched for. But for their difference, the energies are of the lower of flat and heaped, and a positive binding is a gain.", "known_errors": "This method missed our own marks against measurements. In r²SCAN+rVV10, dimers' binding on metals had a median error of 47% (0.09 eV; always guessing the measured median gives 34%), too strong in 6 of 14, with the right sign in 10 of 11 changes over 0.1 eV. Lone atoms' binding, nearly all on metals, had a median error of 26% (0.53 eV; always guessing the measured median gives 15%), too strong in 21 of 26, with the right sign in 48 of 62 changes over 0.1 eV. Whether the flat cluster of six is the lower gave the observed wetting in 50 of 59 pairs, and wrongly said 'wets' in 9 and 'does not wet' in 0, while guessing that metals alone are wetted gets 50. No nitride, silica or passivated face was among these. A search of twice the effort from another seed, on 25 random pairs of this sort, ended over 0.1 eV lower for 8 of 129 structures and as much higher for 1 (by at most 1.2 eV, or 11% of that one's binding against free atoms). It found 6 forms that the first hadn't, and missed 3. With a denser mesh (and a metal one layer thicker) or a wider sheet, the binding per atom of 12 clusters of four against free atoms moved by at most 0.09 eV (2%). Heaped less flat moved by at most 0.11 eV (10% of its mean size), but for one case whose new search missed the lowest heap, by 2.0 eV.", "note": "Its flat form's atoms differ in height by 1.3 Å, so that form isn't a level layer.", "energies_eV": {"heaped less flat, for the whole cluster (positive if flat is lower)": {"r²SCAN+rVV10": 0.11, "PBEsol": 0.05, "rev-vdW-DF2": 0.14}, "binding per atom, against lone adatoms": {"r²SCAN+rVV10": 1.32, "PBEsol": 1.46, "rev-vdW-DF2": 1.27}, "binding of the last atom, against a lone adatom": {"r²SCAN+rVV10": 1.33, "PBEsol": 1.44, "rev-vdW-DF2": 1.27}, "energy per atom over the bulk metal": {"r²SCAN+rVV10": 1.27, "PBEsol": 1.27, "rev-vdW-DF2": 1.08}, "binding per atom, against free atoms": {"r²SCAN+rVV10": 2.55, "PBEsol": 2.47, "rev-vdW-DF2": 2.29}, "binding against two clusters, of 3 and 2 atoms": {"r²SCAN+rVV10": 1.06, "PBEsol": 1.03, "rev-vdW-DF2": 0.94}}, "agreement_on_the_sign": {"heaped less flat, for the whole cluster (positive if flat is lower)": "too close to tell, as a value is within 0.05 eV of zero", "binding per atom, against lone adatoms": "all 3 methods agree"}, "structures_in_r²SCAN+rVV10": {"surface_cell_ang": [[12.58, 0.0], [-6.29, 10.89]], "flat": {"shape": "three-dimensional", "raised_atoms": 0, "distances_between_neighbours_ang": [2.56, 2.62, 2.62, 2.66, 2.7, 3.0], "each_atom's_nearest_in_the_slab_ang": ["Al 2.57", "O 2.24, O 2.26, O 2.53", "Al 2.53", "O 3.08, O 3.17, O 3.23, Al 3.39, Al 3.45", "Al 2.48"], "heights_over_the_clean_slab's_highest_atom_but_H_ang": [2.78, 1.6, 2.84, 2.52, 2.87], "largest_move_of_a_slab_atom_but_H_ang": 0.62, "bader_charge_e": -0.4, "atoms'_Hirshfeld_moments_muB": [0.2, 0.3, 0.2, 0.0, 0.0], "moment_of_the_cell_muB": 1.0, "highest_filled_and_lowest_empty_level_on_the_mesh_from_the_vacuum_eV": [-5.47, -4.86], "binding_within_the_cluster_lifted_off_and_frozen_eV": 8.52, "binding_of_that_frozen_cluster_to_the_slab_eV": 4.21, "distance_to_its_periodic_image_ang": 7.5, "atoms_from_its_middle_ang": ["Au 0.76 2.20 0.26", "Au -1.47 1.49 -0.92", "Au -2.04 -0.75 0.32", "Au 0.63 -0.45 0.00", "Au 2.12 -2.50 0.34"], "nearest_slab_atoms_ang": ["O -2.44 0.51 -2.69", "O -1.54 2.93 -2.66", "Al 2.27 -2.61 -2.12", "O 0.15 0.98 -2.80", "Al -2.19 -1.16 -2.18", "Al 1.41 2.00 -2.21", "Al -1.24 1.47 -3.96", "O 2.01 -1.01 -2.70", "O -0.64 -1.65 -2.71", "O 1.14 3.63 -2.67"]}, "heaped": {"shape": "three-dimensional", "raised_atoms": 1, "distances_between_neighbours_ang": [2.53, 2.57, 2.59, 2.64, 2.78], "each_atom's_nearest_in_the_slab_ang": ["Al 2.48", "O 2.36, O 2.52, O 2.59", "Al 2.53", "O 2.11", "Al 4.50"], "heights_over_the_clean_slab's_highest_atom_but_H_ang": [2.86, 1.8, 2.91, 1.91, 4.4], "largest_move_of_a_slab_atom_but_H_ang": 0.62, "bader_charge_e": -0.35, "atoms'_Hirshfeld_moments_muB": [0.3, 0.3, 0.1, 0.0, 0.1], "moment_of_the_cell_muB": 1.0, "highest_filled_and_lowest_empty_level_on_the_mesh_from_the_vacuum_eV": [-4.97, -4.36], "binding_within_the_cluster_lifted_off_and_frozen_eV": 7.98, "binding_of_that_frozen_cluster_to_the_slab_eV": 4.64, "distance_to_its_periodic_image_ang": 6.7, "atoms_from_its_middle_ang": ["Au 1.97 2.81 0.08", "Au -0.32 2.21 -0.98", "Au -0.58 -0.08 0.14", "Au -0.46 -2.68 -0.87", "Au -0.61 -2.27 1.62"], "nearest_slab_atoms_ang": ["O -0.47 -3.21 -2.91", "O -1.35 1.43 -2.95", "Al 2.49 2.92 -2.34", "O -0.42 3.87 -2.87", "Al -1.07 -0.20 -2.35", "O 1.24 1.92 -3.02", "O 0.44 -0.73 -2.98", "O -2.35 -1.21 -2.92", "Al -0.16 2.40 -4.15", "O 2.09 -2.77 -2.92", "Al -2.01 -2.73 -3.77", "Al -0.20 -4.89 -3.39", "Al -2.00 4.51 -2.82"]}}, "lone_adatom": {"binding_against_the_free_atom_eV": {"r²SCAN+rVV10": 1.23, "PBEsol": 1.01, "rev-vdW-DF2": 1.02}, "in_r²SCAN+rVV10": {"each_atom's_nearest_in_the_slab_ang": ["O 2.29, Al 2.46"], "heights_over_the_clean_slab's_highest_atom_but_H_ang": [2.09], "largest_move_of_a_slab_atom_but_H_ang": 0.3, "bader_charge_e": -0.19, "atoms'_Hirshfeld_moments_muB": [0.7], "moment_of_the_cell_muB": 1.0, "highest_filled_and_lowest_empty_level_on_the_mesh_from_the_vacuum_eV": [-5.76, -4.33]}}, "free_atom's_unpaired_electrons": {"r²SCAN+rVV10": 1.0, "PBEsol": 1.0, "rev-vdW-DF2": 1.0, "HSE06+D3(BJ)": 1.0}, "bulk_metal_cohesive_energy_eV": {"r²SCAN+rVV10": 3.82, "PBEsol": 3.73, "rev-vdW-DF2": 3.37}, "clean_slab_in_r²SCAN+rVV10": {"band_edges_from_the_vacuum_on_a_3x3_mesh_through_Gamma_eV": [-6.64, -1.28]}, "other_runs": "Those of the lone adatom, the clean slab and the other references are in this pair's record of two atoms, and each smaller cluster's in its own.", "run_times": ["relaxations with a learned potential, and not DFT, 5 runs (145 atoms): 2 to 25 s each on one shared H100.", "search for a cluster's structures on the learned potential PET-MAD-S v1.6.0 (145 atoms): 1,090 s on 8 vCPUs (AMD EPYC).", "search for a cluster's structures on the learned potential PET-OMat-S v1.0.0 (145 atoms): 991 s on 8 vCPUs (AMD EPYC).", "r²SCAN+rVV10 points of a first look at a cluster, in the DFT code, 5 runs (145 atoms): 97 to 451 s each on 8 vCPUs (AMD EPYC, Intel Xeon).", "r²SCAN+rVV10 points of a first look at a cluster (first steps chosen on PET-MAD-S v1.6.0, corrected to them), in the DFT code, 9 runs (145 atoms): 119 to 486 s each on 8 vCPUs (AMD EPYC, AMD EPYC 9755, Intel Xeon).", "r²SCAN+rVV10 points of a first look at a cluster (first steps chosen on PET-OMat-S v1.0.0, corrected to them), in the DFT code, 8 runs (145 atoms): 142 to 376 s each on 8 vCPUs (AMD EPYC, AMD EPYC 9755, Intel Xeon).", "r²SCAN+rVV10 points that relax a cluster (first steps chosen on PET-MAD-S v1.6.0, corrected to them), in the DFT code, 4 runs (145 atoms): 53 to 761 s each on 8 vCPUs (AMD EPYC, AMD EPYC 9755, Intel Xeon).", "r²SCAN+rVV10 points that relax a cluster, in the DFT code, 3 runs (145 atoms): 86 to 287 s each on 8 vCPUs (AMD EPYC, Intel Xeon).", "r²SCAN+rVV10 points that relax a cluster (first steps chosen on PET-OMat-S v1.0.0, corrected to them), in the DFT code (145 atoms): 202 s on 8 vCPUs (AMD EPYC).", "r²SCAN+rVV10 points that relax a cluster, with the search for lower states (first steps chosen on PET-MAD-S v1.6.0, corrected to them), in the DFT code (145 atoms): 906 s on 16 vCPUs (Intel Xeon).", "r²SCAN+rVV10 points that relax a cluster, with the search for lower states, in the DFT code, 3 runs (145 atoms): 550 to 745 s each on 16 vCPUs (AMD EPYC, Intel Xeon).", "PBEsol points that relax a cluster, with the search for lower states (first steps chosen on PET-MAD-S v1.6.0, corrected to them), in the DFT code (145 atoms): 850 s on 16 vCPUs (Intel Xeon).", "rev-vdW-DF2 points that relax a cluster, with the search for lower states (first steps chosen on PET-MAD-S v1.6.0, corrected to them), in the DFT code (145 atoms): 358 s on 16 vCPUs (AMD EPYC).", "r²SCAN+rVV10 single points of a cluster lifted off its slab, with the search for lower states, in the DFT code, 2 runs (5 atoms): 112 to 127 s each on 8 vCPUs (AMD EPYC).", "PBEsol points that relax a cluster, with the search for lower states, in the DFT code (145 atoms): 575 s on 16 vCPUs (Intel Xeon).", "rev-vdW-DF2 points that relax a cluster, with the search for lower states, in the DFT code (145 atoms): 250 s on 16 vCPUs (AMD EPYC)."]}